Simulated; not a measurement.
{"series": "Adsorption of N on α-Al₂O₃(0001)", "what_changes": "how the surface is ended", "about": "These values are gathered from the members' own records, and the series may have further members that aren't given here. A pair of members is compared in the methods that have both. The methods disagree on it if two put it in opposite orders, each by more than any stated margin, and it's otherwise too close to tell if one is within that margin. Signs are counted likewise. A percentage is null where the mean size is within the margin. Agreement between methods doesn't show that they're right.", "quantities": [{"quantity": "adsorption energy, in eV", "methods_and_checks": ["Plane-wave PAW DFT, with one adsorbate in a periodic slab's cell. A learned potential proposed the poses, r²SCAN+rVV10 relaxed the best, and the other functionals took its lowest structure, which they relaxed again on metals and left as it was elsewhere, so another form may be lower in them. Each value is for the lowest structure found in which the adsorbate stays whole, counted from the clean slab and the free adsorbate, and is negative for binding. A member that reacted in every start, or in effect in its lowest structure, is missing. Reactions weren't searched for and no barrier was calculated, so a member with no remark on a lower product may be only metastable too. Members can also differ in their cell, as each one's coverage shows, and unlike surfaces in their slab's thickness and in how fully they're ended."], "members": [{"member": "bare α-Al₂O₃(0001)", "note": "0.7 per nm²; N bonded to the surface's Al at 1.89 Å; its class is unchecked against measurements", "r²SCAN+rVV10": -0.99, "rev-vdW-DF2": -1.3, "RPBE-D3": -1.19, "HSE06-D3": -0.95, "ωB97M-V": -0.88}, {"member": "chlorinated α-Al₂O₃(0001), with 5.1 terminal Cl and 5.1 bridging OH per nm²", "note": "0.7 per nm²; hydrogen-bonded; the search also met a lower product of a reaction, at -1.89 eV in r²SCAN+rVV10; its class is unchecked against measurements", "r²SCAN+rVV10": -0.08, "rev-vdW-DF2": -0.11, "RPBE-D3": -0.04, "HSE06-D3": -0.02, "ωB97M-V": -0.04}, {"member": "fluorinated α-Al₂O₃(0001), with 15.3 bridging F per nm²", "note": "0.7 per nm²; no bond to the surface; its class is unchecked against measurements", "r²SCAN+rVV10": -0.07, "rev-vdW-DF2": -0.06, "RPBE-D3": -0.07, "HSE06-D3": -0.07, "ωB97M-V": -0.06}, {"member": "fluorinated α-Al₂O₃(0001), with 5.1 terminal F and 5.1 bridging F per nm²", "note": "0.7 per nm²; N bonded to the surface's Al at 1.89 Å, with 1 Al–O bond of the slab opened, reaching below the outermost atoms; its class is unchecked against measurements", "r²SCAN+rVV10": -0.15, "rev-vdW-DF2": -0.49, "RPBE-D3": -0.38, "HSE06-D3": -0.17, "ωB97M-V": -0.1}, {"member": "hydroxylated α-Al₂O₃(0001), with 15.3 bridging OH per nm²", "note": "0.7 per nm²; no bond to the surface; the search also met a lower product of a reaction, at -1.92 eV in r²SCAN+rVV10; its class is unchecked against measurements", "r²SCAN+rVV10": -0.11, "rev-vdW-DF2": -0.12, "RPBE-D3": -0.13, "HSE06-D3": -0.09, "ωB97M-V": -0.09}, {"member": "hydroxylated α-Al₂O₃(0001), with 5.1 terminal OH and 5.1 bridging OH per nm²", "note": "0.7 per nm²; hydrogen-bonded; the search also met a lower product of a reaction, at -1.67 eV in r²SCAN+rVV10; its class is unchecked against measurements", "r²SCAN+rVV10": -0.13, "rev-vdW-DF2": -0.14, "RPBE-D3": -0.11, "HSE06-D3": -0.07, "ωB97M-V": -0.08}], "agreement": {"margin": 0.05, "all methods": {"on_each_member's_sign": {"agree": 5, "disagree": 0, "too_close_to_tell": 1}, "on_each_pair's_order": {"agree": 6, "disagree": 0, "too_close_to_tell": 9}}, "rev-vdW-DF2 against r²SCAN+rVV10": {"on_each_member's_sign": {"agree": 6, "disagree": 0}, "on_each_pair's_order": {"agree": 8, "disagree": 0, "too_close_to_tell": 7}, "mean_difference": -0.115, "mean_absolute_difference_as_percent_of_the_mean_size": 46.4, "mean_absolute_difference_in_changes_between_members_as_percent_of_their_mean_size": 55.3}, "RPBE-D3 against r²SCAN+rVV10": {"on_each_member's_sign": {"agree": 5, "disagree": 0, "too_close_to_tell": 1}, "on_each_pair's_order": {"agree": 7, "disagree": 0, "too_close_to_tell": 8}, "mean_difference": -0.065, "mean_absolute_difference_as_percent_of_the_mean_size": 33.3, "mean_absolute_difference_in_changes_between_members_as_percent_of_their_mean_size": 42.0}, "HSE06-D3 against r²SCAN+rVV10": {"on_each_member's_sign": {"agree": 5, "disagree": 0, "too_close_to_tell": 1}, "on_each_pair's_order": {"agree": 7, "disagree": 0, "too_close_to_tell": 8}, "mean_difference": 0.0267, "mean_absolute_difference_as_percent_of_the_mean_size": 13.1, "mean_absolute_difference_in_changes_between_members_as_percent_of_their_mean_size": 12.4}, "ωB97M-V against r²SCAN+rVV10": {"on_each_member's_sign": {"agree": 5, "disagree": 0, "too_close_to_tell": 1}, "on_each_pair's_order": {"agree": 6, "disagree": 0, "too_close_to_tell": 9}, "mean_difference": 0.0467, "mean_absolute_difference_as_percent_of_the_mean_size": 18.3, "mean_absolute_difference_in_changes_between_members_as_percent_of_their_mean_size": 12.4}}}]}